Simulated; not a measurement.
{"material": "amorphous Sb₂₅Ge₁₀Se₅₁.₄S₁₃.₇", "family": "chalcogenide glasses", "design": {"Ge": 10, "As": 0, "Sb": 25, "Si": 0, "Ga": 0, "chalcogens": {"Se": 79, "S": 21}}, "nominal_atomic_percent": {"Sb": 25, "Ge": 10, "Se": 51.35, "S": 13.65}, "method": "One small cell of this glass. Two learned potentials were used, both NEPs fitted to r²SCAN-D3. The second is the first, fitted further with 1,739 structures of Sb with S, Se or Te. The second quenched this cell from the melt, at the density of its own larger glasses. The first's quench, which is also among the runs, only gave the glass's own record its density. r²SCAN-D3 in the DFT code relaxed the atoms without spin, with the volume held, and HSE06 was run on the result. A gap lies between a cell's highest filled and lowest empty levels at Γ. The gap without tail states leaves about four orbitals per hundred atoms out of each band. The formation energy is from the elements' crystals, with no correction. The quench is many orders of magnitude faster than any real melt's, and the glass has no hydrogen or pores, so a deposited film may be denser or lighter. This composition may crystallise or unmix when it is really melted. The potentials' structures are approximate, which can leave the gaps a little too narrow, and the second's haven't been compared with measurements.", "check_against_measurements": "None of these values has been checked against measurements.", "atoms_in_the_cell": {"Ge": 8, "S": 11, "Sb": 20, "Se": 41}, "shows_crystalline_order": false, "formation_energy_ev_per_atom": -0.183, "r2scan_gap_ev": null, "r2scan_gap_without_tail_states_ev": 1.805, "hse06_gap_ev": null, "hse06_gap_without_tail_states_ev": 2.282, "relaxation": {"converged": true, "largest_force_left_ev_per_angstrom": 0.029}, "structure_from_the_learned_potential": {"cubic_cell_side_angstrom": 13.488, "positions_angstrom": {"Ge": [[2.54, 6.964, 6.531], [1.402, 6.512, 9.431], [8.427, 9.601, 10.891], [9.917, 4.354, 7.186], [3.471, 4.855, 11.919], [13.138, 9.741, 2.704], [8.352, 12.152, 0.211], [10.635, 1.704, 0.991]], "S": [[7.099, 8.572, 12.359], [3.912, 4.755, 0.619], [1.249, 6.179, 4.883], [6.46, 11.41, 1.114], [9.079, 5.956, 8.495], [3.94, 10.236, 9.97], [10.245, 8.343, 11.167], [4.223, 3.089, 5.207], [6.702, 10.459, 4.712], [10.074, 11.012, 1.055], [7.197, 4.01, 2.332]], "Sb": [[2.132, 7.535, 3.022], [4.588, 0.234, 10.566], [5.736, 5.637, 3.498], [9.984, 12.335, 8.336], [6.719, 12.527, 3.398], [12.153, 3.187, 11.992], [11.23, 7.141, 8.146], [4.444, 10.864, 5.654], [13.376, 0.494, 8.141], [7.9, 8.542, 2.464], [9.176, 4.752, 3.583], [2.688, 1.206, 5.706], [5.509, 2.782, 7.286], [2.466, 2.744, 0.576], [1.864, 10.286, 11.324], [8.732, 6.719, 12.342], [12.947, 10.776, 6.916], [6.827, 2.879, 12.046], [2.207, 12.169, 0.839], [13.314, 3.118, 3.559]], "Se": [[1.751, 12.877, 11.782], [5.712, 7.411, 1.627], [5.421, 12.355, 7.662], [9.957, 2.933, 10.574], [0.314, 4.171, 1.166], [10.453, 3.975, 0.327], [11.125, 9.683, 4.065], [4.551, 7.808, 5.723], [8.797, 11.903, 11.348], [13.378, 7.613, 1.716], [1.324, 8.449, 7.996], [8.421, 3.324, 5.675], [0.551, 2.509, 6.638], [12.101, 11.2, 9.376], [7.898, 6.874, 4.617], [12.147, 0.762, 12.952], [5.336, 11.261, 11.326], [5.491, 4.727, 10.678], [7.413, 9.444, 8.739], [12.71, 5.619, 9.726], [2.901, 5.236, 8.133], [6.628, 0.511, 6.502], [11.629, 13.074, 6.266], [2.033, 3.02, 11.469], [4.121, 12.719, 3.772], [4.983, 1.276, 12.997], [2.968, 9.792, 0.144], [1.543, 9.841, 4.143], [13.199, 11.552, 1.177], [2.354, 6.935, 11.574], [9.25, 9.988, 7.402], [1.495, 1.156, 3.31], [9.725, 7.098, 1.227], [11.285, 1.49, 3.246], [10.13, 11.634, 3.174], [8.367, 0.978, 0.832], [3.404, 1.919, 8.547], [11.657, 5.543, 6.091], [6.994, 1.246, 10.042], [1.634, 12.151, 7.363], [10.792, 2.464, 8.447]]}}, "structure_relaxed_by_dft": {"cubic_cell_side_angstrom": 13.488, "positions_angstrom": {"Ge": [[2.506, 6.94, 6.678], [1.314, 6.435, 9.609], [8.571, 9.735, 11.072], [9.802, 4.466, 7.184], [3.62, 4.78, 11.929], [13.23, 9.434, 2.512], [8.283, 12.233, 0.449], [10.475, 1.746, 0.984]], "S": [[7.187, 8.588, 12.367], [4.031, 4.501, 0.63], [1.091, 6.389, 5.062], [6.44, 11.392, 1.263], [9.119, 6.061, 8.596], [4.01, 10.069, 9.812], [10.368, 8.415, 11.135], [3.848, 3.168, 5.041], [6.431, 10.313, 4.694], [10.213, 11.371, 1.119], [7.588, 4.235, 2.123]], "Sb": [[2.345, 7.42, 3.226], [4.703, 0.11, 10.456], [6.053, 5.682, 3.476], [9.52, 12.124, 8.035], [6.765, 12.477, 3.569], [12.326, 3.005, 12.014], [11.304, 7.173, 8.278], [4.271, 11.034, 5.632], [12.993, 0.85, 8.167], [8.022, 8.682, 2.409], [9.519, 4.899, 3.452], [2.411, 1.267, 5.693], [5.324, 2.9, 7.04], [2.544, 2.494, 0.551], [2.097, 9.997, 11.372], [8.885, 6.791, 12.37], [12.786, 10.883, 7.369], [6.854, 2.757, 11.919], [2.246, 11.73, 0.95], [13.308, 3.141, 3.43]], "Se": [[1.96, 12.585, 11.934], [5.805, 7.532, 1.686], [5.529, 12.469, 7.5], [10.002, 3.023, 10.62], [0.386, 3.966, 0.974], [10.394, 3.924, 0.047], [11.225, 9.586, 3.909], [4.402, 7.774, 5.673], [8.747, 12.052, 11.638], [0.012, 7.212, 1.873], [1.338, 8.426, 8.263], [8.343, 3.676, 5.511], [0.326, 2.673, 6.585], [11.528, 11.463, 9.607], [8.095, 7.025, 4.535], [12.039, 0.633, 13.14], [5.637, 11.051, 10.946], [5.58, 4.81, 10.699], [7.57, 10.105, 8.895], [12.608, 5.629, 9.978], [2.662, 5.124, 8.196], [6.728, 0.623, 6.36], [11.566, 13.033, 6.305], [2.237, 2.888, 11.443], [4.23, 12.91, 3.794], [5.131, 1.049, 12.913], [3.398, 9.576, 0.071], [1.713, 9.91, 3.785], [13.248, 10.96, 0.726], [2.236, 6.746, 11.78], [9.249, 9.72, 7.109], [1.099, 0.983, 3.263], [9.912, 7.277, 1.216], [10.868, 2.012, 3.297], [10.542, 11.748, 3.288], [8.196, 1.04, 0.979], [3.471, 1.823, 8.328], [11.601, 5.584, 6.159], [6.969, 1.313, 9.798], [1.335, 12.352, 7.909], [10.192, 2.382, 8.348]]}}, "notes_on_the_results": {"why_null": "Values of r2scan_gap_ev and hse06_gap_ev that aren't known to be sound are left out."}, "run_times": ["the first learned potential's quench at 0.5 K/ps in LAMMPS, 4 melts to a run, 4 runs (399 to 401 atoms): 5,250 to 5,300 s each on 4 vCPUs (AMD EPYC).", "the second learned potential's quench at 0.5 K/ps in LAMMPS, 16 melts to a run: 8,022 s on 16 vCPUs (AMD EPYC).", "the second learned potential's quench of small cells in LAMMPS, 6 cells to a run: 122 s on 8 vCPUs (AMD EPYC).", "r²SCAN-D3 relaxation of the atoms in the DFT code, 6 cells to a run: 381 s on 16 vCPUs (Intel Xeon).", "HSE06 single point, 6 cells to a run: 488 s on 16 vCPUs (Intel Xeon).", "r²SCAN-D3 single point, 6 cells to a run: 83 s on 16 vCPUs (Intel Xeon)."]}